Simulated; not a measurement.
{"series": "A free film of a compound in the phase wurtzite (P6₃mc) with (0001) faces, 4 layers of cations thick, in a 2×2 cell, at its crystal's own lattice, with 1 × (N³⁻ added on the polarisation's positive face and N³⁻ taken off on its negative one) in the cell", "what_changes": "the compound", "about": "These values are gathered from the members' own records, and the series may have further members that aren't given here. A pair of members is compared in the methods that have both. The methods disagree on it if two put it in opposite orders, each by more than any stated margin, and it's otherwise too close to tell if one is within that margin. Signs are counted likewise. A percentage is null where the mean size is within the margin. Agreement between methods doesn't show that they're right.", "quantities": [{"quantity": "the mean surface energy of its two faces, in J/m²", "methods_and_checks": ["Single points, in VASP unless another code is named, on r²SCAN+rVV10 structures that the learned potential PET-MAD searched, at 0 K with static nuclei. One-shot HSE06 is HSE06's energy and levels on r²SCAN+rVV10's orbitals, without self-consistency. It hasn't been checked against measurements. A search with twice the effort, from another seed, found a lower form, by over 0.02 J/m², in 3 of 34 films with an ending or moved ions that keep their phase. The largest gain was 0.09 J/m², or 8% of their mean surface energy. The records give the forms so found, but a film with no such start may have missed as much."], "members": [{"member": "AlN", "note": "The gap of the film is closed in r²SCAN+rVV10, so electrons may have moved between its faces or into empty states. Its k-mesh is then too coarse, so its energies and the vacuum's step are unsure, and no band edge is given. Its polar shift is only rough, and can be off by up to 40% of the crystal's. It's taken from its middle cations' bonded anions alone, as the film is too thin or too rearranged for their whole cages.", "r²SCAN+rVV10": 3.594, "r²SCAN": 3.397, "PBEsol": 3.206, "LDA": 3.355}, {"member": "GaN", "note": "The gap of the film is closed in r²SCAN+rVV10, so electrons may have moved between its faces or into empty states. Its k-mesh is then too coarse, so its energies and the vacuum's step are unsure, and no band edge is given. Its polar shift is only rough, and can be off by up to 40% of the crystal's. It's taken from its middle cations' bonded anions alone, as the film is too thin or too rearranged for their whole cages.", "r²SCAN+rVV10": 3.018, "r²SCAN": 2.789, "PBEsol": 2.633, "LDA": 2.827}], "agreement": {"margin": 0.02, "all methods": {"on_each_member's_sign": {"agree": 2, "disagree": 0}, "on_each_pair's_order": {"agree": 1, "disagree": 0}}, "r²SCAN against r²SCAN+rVV10": {"on_each_member's_sign": {"agree": 2, "disagree": 0}, "on_each_pair's_order": {"agree": 1, "disagree": 0}, "mean_difference": -0.213, "mean_absolute_difference_as_percent_of_the_mean_size": 6.4, "mean_absolute_difference_in_changes_between_members_as_percent_of_their_mean_size": 5.6}, "PBEsol against r²SCAN+rVV10": {"on_each_member's_sign": {"agree": 2, "disagree": 0}, "on_each_pair's_order": {"agree": 1, "disagree": 0}, "mean_difference": -0.386, "mean_absolute_difference_as_percent_of_the_mean_size": 11.7, "mean_absolute_difference_in_changes_between_members_as_percent_of_their_mean_size": 0.5}, "LDA against r²SCAN+rVV10": {"on_each_member's_sign": {"agree": 2, "disagree": 0}, "on_each_pair's_order": {"agree": 1, "disagree": 0}, "mean_difference": -0.215, "mean_absolute_difference_as_percent_of_the_mean_size": 6.5, "mean_absolute_difference_in_changes_between_members_as_percent_of_their_mean_size": 8.3}}}, {"quantity": "the film's energy over the compound's usual crystal, in meV per cation", "methods_and_checks": ["Single points, in VASP unless another code is named, on r²SCAN+rVV10 structures that the learned potential PET-MAD searched, at 0 K with static nuclei. One-shot HSE06 is HSE06's energy and levels on r²SCAN+rVV10's orbitals, without self-consistency. It hasn't been checked against measurements. A search with twice the effort, from another seed, found a lower form, by over 0.02 J/m², in 3 of 34 films with an ending or moved ions that keep their phase. The largest gain was 0.09 J/m², or 8% of their mean surface energy. The records give the forms so found, but a film with no such start may have missed as much."], "members": [{"member": "AlN", "note": "The gap of the film is closed in r²SCAN+rVV10, so electrons may have moved between its faces or into empty states. Its k-mesh is then too coarse, so its energies and the vacuum's step are unsure, and no band edge is given. Its polar shift is only rough, and can be off by up to 40% of the crystal's. It's taken from its middle cations' bonded anions alone, as the film is too thin or too rearranged for their whole cages.", "r²SCAN+rVV10": 934.4, "r²SCAN": 883.3, "PBEsol": 833.7, "LDA": 872.3}, {"member": "GaN", "note": "The gap of the film is closed in r²SCAN+rVV10, so electrons may have moved between its faces or into empty states. Its k-mesh is then too coarse, so its energies and the vacuum's step are unsure, and no band edge is given. Its polar shift is only rough, and can be off by up to 40% of the crystal's. It's taken from its middle cations' bonded anions alone, as the film is too thin or too rearranged for their whole cages.", "r²SCAN+rVV10": 827.4, "r²SCAN": 764.5, "PBEsol": 721.6, "LDA": 774.9}], "agreement": {"margin": 3.0, "all methods": {"on_each_member's_sign": {"agree": 2, "disagree": 0}, "on_each_pair's_order": {"agree": 1, "disagree": 0}}, "r²SCAN against r²SCAN+rVV10": {"on_each_member's_sign": {"agree": 2, "disagree": 0}, "on_each_pair's_order": {"agree": 1, "disagree": 0}, "mean_difference": -57.0, "mean_absolute_difference_as_percent_of_the_mean_size": 6.5, "mean_absolute_difference_in_changes_between_members_as_percent_of_their_mean_size": 11.0}, "PBEsol against r²SCAN+rVV10": {"on_each_member's_sign": {"agree": 2, "disagree": 0}, "on_each_pair's_order": {"agree": 1, "disagree": 0}, "mean_difference": -103.0, "mean_absolute_difference_as_percent_of_the_mean_size": 11.7, "mean_absolute_difference_in_changes_between_members_as_percent_of_their_mean_size": 4.8}, "LDA against r²SCAN+rVV10": {"on_each_member's_sign": {"agree": 2, "disagree": 0}, "on_each_pair's_order": {"agree": 1, "disagree": 0}, "mean_difference": -57.3, "mean_absolute_difference_as_percent_of_the_mean_size": 6.5, "mean_absolute_difference_in_changes_between_members_as_percent_of_their_mean_size": 9.0}}}, {"quantity": "the mean surface stress, in N/m", "methods_and_checks": ["Single points, in VASP unless another code is named, on r²SCAN+rVV10 structures that the learned potential PET-MAD searched, at 0 K with static nuclei. One-shot HSE06 is HSE06's energy and levels on r²SCAN+rVV10's orbitals, without self-consistency. It hasn't been checked against measurements. A search with twice the effort, from another seed, found a lower form, by over 0.02 J/m², in 3 of 34 films with an ending or moved ions that keep their phase. The largest gain was 0.09 J/m², or 8% of their mean surface energy. The records give the forms so found, but a film with no such start may have missed as much."], "members": [{"member": "AlN", "note": "The gap of the film is closed in r²SCAN+rVV10, so electrons may have moved between its faces or into empty states. Its k-mesh is then too coarse, so its energies and the vacuum's step are unsure, and no band edge is given. Its polar shift is only rough, and can be off by up to 40% of the crystal's. It's taken from its middle cations' bonded anions alone, as the film is too thin or too rearranged for their whole cages.", "r²SCAN+rVV10": -0.69}, {"member": "GaN", "note": "The gap of the film is closed in r²SCAN+rVV10, so electrons may have moved between its faces or into empty states. Its k-mesh is then too coarse, so its energies and the vacuum's step are unsure, and no band edge is given. Its polar shift is only rough, and can be off by up to 40% of the crystal's. It's taken from its middle cations' bonded anions alone, as the film is too thin or too rearranged for their whole cages.", "r²SCAN+rVV10": -0.4}]}, {"quantity": "the vacuum's level beside the polarisation's negative face, over that beside its positive one, in eV", "methods_and_checks": ["Single points, in VASP unless another code is named, on r²SCAN+rVV10 structures that the learned potential PET-MAD searched, at 0 K with static nuclei. One-shot HSE06 is HSE06's energy and levels on r²SCAN+rVV10's orbitals, without self-consistency. It hasn't been checked against measurements. A search with twice the effort, from another seed, found a lower form, by over 0.02 J/m², in 3 of 34 films with an ending or moved ions that keep their phase. The largest gain was 0.09 J/m², or 8% of their mean surface energy. The records give the forms so found, but a film with no such start may have missed as much."], "members": [{"member": "AlN", "note": "The gap of the film is closed in r²SCAN+rVV10, so electrons may have moved between its faces or into empty states. Its k-mesh is then too coarse, so its energies and the vacuum's step are unsure, and no band edge is given. Its polar shift is only rough, and can be off by up to 40% of the crystal's. It's taken from its middle cations' bonded anions alone, as the film is too thin or too rearranged for their whole cages.", "r²SCAN+rVV10": 0.03, "r²SCAN": 0.03, "PBEsol": 0.07, "LDA": 0.08}, {"member": "GaN", "note": "The gap of the film is closed in r²SCAN+rVV10, so electrons may have moved between its faces or into empty states. Its k-mesh is then too coarse, so its energies and the vacuum's step are unsure, and no band edge is given. Its polar shift is only rough, and can be off by up to 40% of the crystal's. It's taken from its middle cations' bonded anions alone, as the film is too thin or too rearranged for their whole cages.", "r²SCAN+rVV10": 0.74, "r²SCAN": 0.76, "PBEsol": 0.73, "LDA": 0.76}], "agreement": {"margin": 0.05, "all methods": {"on_each_member's_sign": {"agree": 1, "disagree": 0, "too_close_to_tell": 1}, "on_each_pair's_order": {"agree": 1, "disagree": 0}}, "r²SCAN against r²SCAN+rVV10": {"on_each_member's_sign": {"agree": 1, "disagree": 0, "too_close_to_tell": 1}, "on_each_pair's_order": {"agree": 1, "disagree": 0}, "mean_difference": 0.01, "mean_absolute_difference_as_percent_of_the_mean_size": 2.6, "mean_absolute_difference_in_changes_between_members_as_percent_of_their_mean_size": 2.8}, "PBEsol against r²SCAN+rVV10": {"on_each_member's_sign": {"agree": 1, "disagree": 0, "too_close_to_tell": 1}, "on_each_pair's_order": {"agree": 1, "disagree": 0}, "mean_difference": 0.015, "mean_absolute_difference_as_percent_of_the_mean_size": 6.5, "mean_absolute_difference_in_changes_between_members_as_percent_of_their_mean_size": 7.0}, "LDA against r²SCAN+rVV10": {"on_each_member's_sign": {"agree": 1, "disagree": 0, "too_close_to_tell": 1}, "on_each_pair's_order": {"agree": 1, "disagree": 0}, "mean_difference": 0.035, "mean_absolute_difference_as_percent_of_the_mean_size": 9.1, "mean_absolute_difference_in_changes_between_members_as_percent_of_their_mean_size": 4.2}}}, {"quantity": "the polar shift in the film's middle, as a percentage of the crystal's", "methods_and_checks": ["Single points, in VASP unless another code is named, on r²SCAN+rVV10 structures that the learned potential PET-MAD searched, at 0 K with static nuclei. One-shot HSE06 is HSE06's energy and levels on r²SCAN+rVV10's orbitals, without self-consistency. It hasn't been checked against measurements. A search with twice the effort, from another seed, found a lower form, by over 0.02 J/m², in 3 of 34 films with an ending or moved ions that keep their phase. The largest gain was 0.09 J/m², or 8% of their mean surface energy. The records give the forms so found, but a film with no such start may have missed as much."], "members": [{"member": "AlN", "note": "The gap of the film is closed in r²SCAN+rVV10, so electrons may have moved between its faces or into empty states. Its k-mesh is then too coarse, so its energies and the vacuum's step are unsure, and no band edge is given. Its polar shift is only rough, and can be off by up to 40% of the crystal's. It's taken from its middle cations' bonded anions alone, as the film is too thin or too rearranged for their whole cages."}, {"member": "GaN", "note": "The gap of the film is closed in r²SCAN+rVV10, so electrons may have moved between its faces or into empty states. Its k-mesh is then too coarse, so its energies and the vacuum's step are unsure, and no band edge is given. Its polar shift is only rough, and can be off by up to 40% of the crystal's. It's taken from its middle cations' bonded anions alone, as the film is too thin or too rearranged for their whole cages."}]}]}